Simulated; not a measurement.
{"formula": "Ca2Ni5C3", "space_group": "P4/mbm", "property": "orbital make-up of the electronic states", "method": {"name": "r²SCAN, with Löwdin's projections of the states", "program": "our DFT code", "known_error": "In our tests on 61 crystals, our DFT code and VASP agreed within 0.05 eV on a centre and 1 point on a share nine times in ten, but another choice of orbitals often changes a share by 10 to 60% of itself, and typically moves a centre by 0.1 eV, or by 0.3 for an early metal's d and 0.7 for a metal's p."}, "notes": ["Our DFT code projects the states on free atoms' orbitals, made orthogonal by Löwdin's method, and our own script averages over energy, so counts and shares are approximate.", "A shell's centre is the mean energy of the middle 80% of its filled states, over all its element's atoms, and its marks are the means around their 10% and 90% points. Its count includes its share of the bonds, so a formally empty shell has one too.", "Energies are from the Fermi level, and states are counted down to −12 eV, or −17 for C 2p. A shell may have gaps between its marks, so its centre is a mean and needn't be a level. Weight in a distant band can pull a mark far out, and the centre too.", "Densities of states are of both spins, and are converged to about 5%, except beside narrow peaks and in dips. Those at the Fermi level are averaged over about 0.1 eV, so beside a steep edge they take in its tail.", "The rest of the states lies in shells that aren't named, such as most elements' outer s, or in no orbital, as between the atoms. Most metals' empty p shells aren't projected on, so their neighbours' counts and shares take in part of that weight.", "The empty d shell of Ca is projected on for the shares, and not for the counts.", "The d shell of Ca is wide enough to take in part of the neighbours' states, so its weight at the Fermi level can be too high."], "values": {"filled_shells": {"Ni 3d": {"electrons_per_atom": 8.8, "centre_eV": -1.91, "lower_mark_eV": -3.8, "upper_mark_eV": -0.8}, "C 2p": {"electrons_per_atom": 3.5, "centre_eV": -5.22, "lower_mark_eV": -8.4, "upper_mark_eV": -1.7}}, "states_at_the_fermi_level_per_eV_per_atom": 0.6, "mean_states_per_eV_per_atom_in_ranges_from_the_fermi_level": {"−1.5 to 0 eV": 1.24, "−0.3 to 0 eV": 0.55, "0 to 0.3 eV": 0.54, "0 to 1.5 eV": 0.31}, "shares_at_the_fermi_level_percent": {"Ni 3d": 61, "C 2p": 17, "Ca 3d": 8, "the rest": 14}, "states_at_the_fermi_level_per_eV_per_atom_of_its_element": {"Ca 3d": 0.25, "Ni 3d": 0.73, "C 2p": 0.34}}, "structure": {"cell": {"a": 8.157, "c": 3.879}, "sites": [["Ca", "4g", 0.1545, 0.6545, 0], ["Ni", "2a", 0, 0, 0], ["Ni", "8j", 0.0786, 0.212, 0.5], ["C", "2b", 0, 0, 0.5], ["C", "4h", 0.4421, 0.9421, 0.5]], "relaxed_in": "r²SCAN", "starting_structure": "a guess, made by putting other elements into another crystal's structure, and relaxing or resizing it with learned potentials"}, "ground_state": {"method": "r²SCAN", "program": "our DFT code", "energy_above_hull_meV_per_atom": 7, "magnetic_order": "none"}, "notes_on_the_results": {"notes": ["Within 1.5 eV of the Fermi level the density of states, per eV and atom and averaged over about 0.1 eV, is highest (2.51) at −1.30 eV. It stays above half of that from −1.83 to −0.98 eV, which reaches beyond those 1.5 eV. Within 1.5 eV of the Fermi level it is lowest (0.14) at +0.75 eV."]}, "run_times": {"this_property": ["Our DFT code, r²SCAN single point with density of states, 2 runs (20 atoms, 225 k-points, 1,088-point k-mesh for the density of states): 37 to 54 s each on 16 vCPUs.", "Of these, the runs added for the analysis of the shells (methods run: r²SCAN) used 14 vCPU-minutes.", "Of these, the runs added for the analysis of the Fermi level (methods run: r²SCAN) used 9.9 vCPU-minutes.", "A calculation may also rest on runs that weren't added for it."]}}